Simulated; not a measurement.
{"formula": "RaTiSi3O9", "space_group": "P-6c2", "property": "Bader charges", "method": {"name": "r²SCAN, with Bader's analysis of the density", "program": "our DFT code", "known_error": "In our tests on over 100 crystals, our DFT code's and VASP's mean charges of an element differed by 0.01 e in the median, and by about 0.3 e at most, in perchlorates, where our DFT code's match a calculation with all the electrons."}, "notes": ["Sites are numbered by element in the order of the structure's list, and are given only where an element's atoms differ by 0.05 e or more.", "A Bader charge is not an oxidation state: in a salt it's usually smaller, and in an alloy it also counts how the atoms share the space.", "Our own script averages the atoms' charges, and gives any maximum of the density on a bond between two like atoms of a non-metal or metalloid to those atoms.", "The values leave out spin–orbit coupling.", "The remaining notes are on the crystal's structure and ground state.", "Nearly all the compounds of Ra from which the hull is built are copies of like elements' compounds, so a missing competing phase is likelier than usual.", "In a wide-gap oxide of Ti, V, Nb, Ta, Mo or W, the gap in r²SCAN is typically 0 to 15% below the measured edge of absorption, by our tests."], "values": {"mean_charges_e": {"Ra": 1.74, "Ti": 2.46, "Si": 3.33, "O": -1.58}, "charges_of_unlike_sites_e": {"O1": -1.69, "O2": -1.52}, "mean_basin_volumes_Å3": {"Ra": 29.5, "Ti": 6.7, "Si": 2.8, "O": 16.0}}, "structure": {"cell": {"a": 6.719, "c": 9.798}, "sites": [["Ra", "2a", 0, 0, 0], ["Ti", "2c", "1/3", "2/3", 0], ["Si", "6k", 0.4526, 0.045, 0.25], ["O", "6k", 0.4136, 0.2691, 0.25], ["O", "12l", 0.0964, 0.427, 0.1135]], "relaxed_in": "r²SCAN", "starting_structure": "a guess, made by putting other elements into another crystal's structure, with its cell estimated from like compounds, by learned potentials and a fit to DFT's volumes"}, "ground_state": {"method": "r²SCAN", "program": "our DFT code", "energy_above_hull_meV_per_atom": 0, "magnetic_order": "none"}, "run_times": {"this_property": ["Our DFT code, r²SCAN single point with Bader charges (28 atoms, 144 k-points): 66 s on 4 vCPUs (Intel Xeon)."]}}